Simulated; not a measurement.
{"formula": "MoAt3", "space_group": "P6_3/mcm", "property": "magnetic ordering temperature, exchange couplings and magnons", "method": {"name": "r²SCAN linear response, with a classical Monte Carlo", "program": "The DFT code and UppASD 6.0.2"}, "notes": ["These values belong to the calculated collinear order, which may well not be the real one, and another order would have others.", "The spins are turned slightly, with all the electrons free to relax, and the energy is mapped on E = −Σ J e·e over pairs of unit vectors, so a positive J favours parallel spins.", "The model leaves out anisotropy, which can hold a collinear order against a small gain.", "The Curie–Weiss temperature is much rougher than an ordering temperature, and can have the wrong sign where couplings compete.", "A coupling's neighbours are the number of such pairs that an atom of its first site has, on average.", "With the same couplings, quantum spins S would have mean-field and Curie–Weiss temperatures (S + 1)/S times as large as these classical ones.", "The values leave out spin–orbit coupling.", "The remaining notes are on the crystal's structure and ground state.", "Nearly all the compounds of At from which the hull is built are copies of like elements' compounds, so a missing competing phase is likelier than usual.", "Spin–orbit coupling, left out unless a result names it, is strong in At. In our r²SCAN tests it raised four astatides' formation energies by 0.2 eV per At atom, lowered KAtF₄'s by as much, and narrowed the astatides' gaps by up to 0.9 eV.", "Without a U, the gap in r²SCAN+rVV10 of a compound with moments on an open d shell can be several times too narrow.", "With spin–orbit coupling a gap in r²SCAN+rVV10 is usually too narrow, so it needn't be nearer the real one than the gap without.", "r²SCAN+rVV10 can choose the wrong magnetic order, or give one to a crystal that really has none."], "caution": "Some of these results are doubtful; see the notes after them.", "structure": {"cell": {"a": 7.31, "c": 6.687}, "sites": [["Mo", "2b", 0, 0, 0], ["At", "6g", 0.3229, 0, 0.25]], "relaxed_in": "r²SCAN+rVV10", "starting_structure": "a guess, made by putting other elements into another crystal's structure, with its cell estimated from like compounds, by learned potentials and a fit to DFT's volumes"}, "values": {"neel_temperature_K": null, "mean_field_temperature_K": 401, "curie_weiss_temperature_K": -199, "model_keeps_the_order": false, "magnon_bandwidth_meV": null, "mean_spins_with_what_they_induce_μB": {"Mo": 2.69}, "chief_couplings": [{"pair": "Mo–Mo", "distance_Å": 3.34, "neighbours": 2, "spins": "opposed", "J_meV": -36.5}, {"pair": "Mo–Mo", "distance_Å": 6.69, "neighbours": 2, "spins": "parallel", "J_meV": 13.9}, {"pair": "Mo–Mo", "distance_Å": 7.31, "neighbours": 6, "spins": "67% opposed", "J_meV": -0.36}]}, "ground_state": {"method": "r²SCAN+rVV10", "program": "dft", "energy_above_hull_meV_per_atom": 33, "magnetic_order": "antiferromagnetic"}, "notes_on_the_results": {"notes": ["With all its spins parallel, the crystal lies 187 meV per spin above this order in r²SCAN+rVV10, which is far more than in the model. So its spins don't follow the model, and none of these values can be relied on.", "In this calculation it is an insulator.", "All of one atom's couplings add up to: Mo +103 meV. In such a sum each counts as positive where it favours this order. The model fades them out between 7 and 14 Å, and each sum is of the faded ones, though the chief couplings are given whole. In the model, parallel spins lie 77 meV per spin above this order, with the structure held.", "Cooled in UppASD, the model ends in a spiral or canted state, 0.16 meV per spin below this order. That gain is 0.3% of the cooled state's energy. In that state the Mo–Mo pairs at 7.31 Å that are parallel in this order have a mean cosine of −0.50, and the Mo–Mo pairs at 7.31 Å that are opposed in this order have a mean cosine of −0.50.", "In a classical Monte Carlo (UppASD) the cooled state orders at 61 K, against 401 K in mean field. Since that state isn't the collinear order that was calculated, only the mean-field figure, which is nearly the same for both, is given as a value. Its couplings of over a twentieth of the strongest join the spins only into chains. The Monte Carlo's figure then rests on what little holds the order together, and on the shape of the sample that was simulated, so it isn't given as a value. Whether and where the real crystal orders would also depend on quantum fluctuations and on the anisotropy, which is left out.", "The response is on a k-mesh of 32 points, with a smearing of 0.05 eV.", "The remaining notes are on the crystal's structure and ground state.", "The ground state's band edges weren't searched for again with spin–orbit coupling, so its gap with that may be too wide."]}, "run_times": {"this_property": ["r²SCAN single point (16 atoms, 36 k-points, spin-polarised, light settings): 40 s on 4 vCPUs (Intel Xeon).", "r²SCAN single point with exchange couplings (16 atoms, 32 k-points, spin-polarised): 2.1 min on 16 vCPUs (Intel Xeon).", "UppASD, classical Heisenberg Monte Carlo temperature scan with the model's ground state (4 spins and 136 couplings per cell, supercells of some thousands of spins): 3.3 min on 2 vCPUs (AMD EPYC).", "Together these used 42 vCPU-minutes."]}}